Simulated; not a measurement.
{"film": "amorphous In–Ga oxide (In:Ga = 3:1)", "defect": "an oxygen vacancy", "series": "Oxygen vacancies in amorphous In–Ga oxide (In:Ga = 3:1), from site to site", "method": "Plane-wave PAW DFT in our DFT code, at the one k-point (¼, ¼, ¼) and at the film's own fixed lattice. r²SCAN found the structures, with the middle of a smooth cutoff at 330 eV in the searches and then at 540 eV. HSE06, DD-PBE0 and HISS are single points at those structures, at 510 eV. DD-PBE0 has 1/ε∞ = 0.255 of exact exchange, by the film's calculated ε∞, and HISS is a double range-separated hybrid. An even number of electrons was relaxed without spin, and then tested for a lower magnetic state in r²SCAN, but in the hybrids only at saddles with a narrow gap. \"HSE06, relaxed\" is no single point, but has each structure converged again in HSE06. At each charge DFT relaxed starting structures about the site, and for a full shell that stayed there a learned potential proposed more. The lowest form at the site was taken, which needn't be the lowest in the cell. Where hops were searched, it then settled, step by step, into any lower minimum that it reaches with its electrons kept, either over less than 0.2 eV or, if that minimum is no hop away, by a way no higher than its lowest hop. Values are for the settled form unless they say otherwise. A vacancy lies at that O site of the perfect film which is left over when all O are matched to those by the least movement, so it can move while trapped electrons stay on some of the same metals. An ionised one often settles at another site, and its main level then includes that move. Annealing, which wasn't done, would let an ionised one find lower sites and the glass close up further about it, and so raise its levels. A hop moves an O or H by over 1.5 Å to another site, or changes what an H is bonded to. It keeps any trapped electrons at every minimum and saddle on its way, and in r²SCAN has a barrier back of at least 0.15 eV. Its barrier is r²SCAN's highest saddle over the start, with no zero-point energy or correction for images. Where it has several, those within 0.1 eV of that one were tested too, and some lower ones, as where its prefactor is large. Its rate adds the waiting time over any of them that lengthens the wait by a quarter or more in some method. An untested one may still be the slowest. A rate is along that one way, and counts no time in any minimum but the start. A hop's end may fall further. A single hop may be undone, so these aren't the activation energies of diffusion. Climbing-image nudged elastic bands (NEBs) ran towards the likeliest neighbouring minima. A saddle was sought at each hump, and any that converged was relaxed down both sides, until saddles, or NEBs with no hump, joined the two ends, or a few rounds had run. The lowest hops found are given, with each sort of end in turn. Rates are from harmonic transition-state theory with quantum modes and no thermal expansion, times Skodje and Truhlar's tunnelling factor for a parabolic barrier. A prefactor is one saddle's rate divided by exp(−barrier/kT), so it includes the zero-point energy, which the barrier leaves out. Every method's rate has r²SCAN's prefactor, in which any other mode within 15 cm⁻¹ of zero counts as 15. The modes are the whole cell's, at the lower cutoff. Structures and charges are r²SCAN's. In, Ga and Zn count as bonded to O within 2.65, 2.35 and 2.5 Å, and to H within 2.45, 2.2 and 2.25. A bond to O is broken or made if it passes that by 0.15 Å on both sides. Coordinates are in Å from the O, the vacant site, the H or the middle of two H.", "film's_making": "The film is modelled by 8 cubic, periodic and stoichiometric cells of 180 atoms, with no surface and no hydrogen of their own. A learned potential cooled each from a melt, at 10 K/ps from 1,900 to 700 K, at no pressure. r²SCAN relaxed the cells to zero pressure, though a cube keeps a shear stress of about 1 GPa, and aged them: it put a vacancy (neutral, and +2) or a proton at each O, or a hydride beside each metal atom, relaxed, undid that and relaxed again, and kept any form that was over 0.04 eV lower with no O–O or metal–metal bond. A wider search can still find lower ones. A sputtered or ALD film isn't made so, and its structure may differ.", "known_errors": "At 34 sites r²SCAN's search was repeated with twice the effort and another seed. Of their 50 lowest barriers, 37 stayed within 0.05 eV. The rest moved by a median of 24%, and three several-fold, mostly as the defect began in another form. At the full cutoff and with opposite finite differences, 12 hops' r²SCAN prefactors moved by 0.08 of a decade (root mean square; 20%), but the harmonic approximation itself wasn't tested. Converged again in cells eight times as large, in r²SCAN at the lower cutoff, 61 barriers moved by 0.10 eV (root mean square; 12% of their mean), and most where the defect rearranges the film widely. Nine more had saddles whose filled level lay over r²SCAN's conduction edge or within 0.3 eV of it, and at least four of those ionised. Even with their electrons kept at the defect, the nine fell by 25% on average (17% in HSE06 at those structures), and two by over 75%. At the same structures, 31 r²SCAN barriers differed in VASP by 0.05 eV (root mean square; 6%). Against the RPA at the same structures, 36 barriers of defects with H were on average 12% lower in r²SCAN, and 7 to 8% in HSE06 and DD-PBE0, while HISS's scattered by 12%. For 24 of bare vacancies, the root mean square difference was 5% in HSE06 and DD-PBE0, 10% in r²SCAN and 14% in HISS. ", "lab_check": "We found no measured barrier or rate that is known to be this defect's, so these values are unchecked. Models of films' anneals and transistors' drift that were built on like calculations have missed their tests against measurements.", "cell": {"atoms": "In54 Ga18 O108", "side_Å": 13.28, "film's_density_g/cm³": 6.51}, "site": "cell 6, site 151 (In2Ga), an O that was chosen at random, apart from its cell's others, but its defect then led to a lower form of the cell, in which it needn't be a typical one", "charges": [{"charge": "+2", "start": {"vacant_O_site_in_the_perfect_film": {"its_metals_(and_how_many_O_each_has)": "Ga at 1.93 Å (6 O), In at 2.09 Å (6 O), In at 2.13 Å (6 O)", "Bader_charge_e": -1.28, "electron's_potential_energy_over_the_mean_at_O_eV": 0.29}}, "search": "24 relaxations at neighbouring places, 63 NEBs and 70 saddles", "hops": [{"hop": "the vacancy moves", "saddles_on_the_way": 5, "film's_change": {"furthest_move": "O by 1.92 Å", "move_over_0.5_Å": "3 O and 1 In", "bonds_broken": "6 In–O and 1 Ga–O", "bonds_made": "5 In–O"}, "saddle": {"its_unstable_mode_moves_most": "O", "moving_O's_metals": "Ga at 1.78 Å (5 O), In at 2.01 Å (5 O)", "atoms_within_3.5_Å_of_the_moving_O_xyz": "O 0.00 0.00 0.00; Ga -1.22 -0.68 -1.11; In 1.34 1.18 0.92; O -2.69 -0.06 0.33; O -1.02 -2.55 -0.94; O -0.07 -0.90 -2.79; O 2.06 -0.45 2.04; In -0.01 -2.83 0.86; O -0.13 2.23 2.10; In -2.23 1.96 1.13; O -1.30 -1.99 2.33; O 2.93 1.66 -0.41", "imaginary_wavenumber_cm⁻¹": 115}, "end": {"metals_about_the_emptied_site": "In4"}, "end_over_the_start_eV": {"r²SCAN": -0.67, "HSE06": -0.63, "DD-PBE0": -0.63, "HISS": -0.54, "HSE06, relaxed": -0.6}, "barrier_eV": {"r²SCAN": 0.21, "HSE06": 0.26, "DD-PBE0": 0.26, "HISS": 0.32, "HSE06, relaxed": 0.24}, "barrier's_range_across_methods": {"eV": 0.11, "percent_of_their_mean": 44}, "zero-point_change_eV": -0.03, "other_saddles_that_slow_it": [{"over_r²SCAN's_highest_eV": {"r²SCAN": -0.03, "HSE06": -0.02, "DD-PBE0": -0.01, "HISS": 0.05}, "imaginary_wavenumber_cm⁻¹": 63, "zero-point_change_eV": -0.03, "prefactor_THz": {"100 °C": 31.0, "250 °C": 28.0, "400 °C": 27.0}}, {"over_r²SCAN's_highest_eV": {"r²SCAN": -0.05, "HSE06": -0.07, "DD-PBE0": -0.07, "HISS": -0.06}, "imaginary_wavenumber_cm⁻¹": 69, "zero-point_change_eV": -0.01, "prefactor_THz": {"100 °C": 2.7, "250 °C": 2.6, "400 °C": 2.5}}, {"over_r²SCAN's_highest_eV": {"r²SCAN": -0.07, "HSE06": -0.02, "DD-PBE0": -0.02, "HISS": 0.08}, "imaginary_wavenumber_cm⁻¹": 50, "zero-point_change_eV": -0.04, "prefactor_THz": {"100 °C": 22.0, "250 °C": 18.0, "400 °C": 17.0}}], "rates": {"100 °C": {"prefactor_THz": 19.0, "log10_of_the_rate_per_second": {"r²SCAN": 10.0, "HSE06": 9.3, "DD-PBE0": 9.3, "HISS": 7.8, "HSE06, relaxed": 9.6}, "range_in_decades": 2.2}, "250 °C": {"prefactor_THz": 19.0, "log10_of_the_rate_per_second": {"r²SCAN": 10.7, "HSE06": 10.2, "DD-PBE0": 10.2, "HISS": 9.2, "HSE06, relaxed": 10.4}, "range_in_decades": 1.5}, "400 °C": {"prefactor_THz": 18.0, "log10_of_the_rate_per_second": {"r²SCAN": 11.0, "HSE06": 10.7, "DD-PBE0": 10.6, "HISS": 9.9, "HSE06, relaxed": 10.8}, "range_in_decades": 1.1}}, "notes": ["Its rates count the other saddles given too, while the barrier and the prefactor beside them are those of r²SCAN's highest alone. A height over it is from single points at both saddles, as the search left them, with spin tested only at a narrow gap. Relaxed HSE06 takes HSE06's."]}, {"hop": "the vacancy moves", "saddles_on_the_way": 1, "film's_change": {"furthest_move": "O by 2.41 Å", "move_over_0.5_Å": "2 O", "bonds_broken": "1 In–O and 2 Ga–O", "bonds_made": "2 In–O and 1 Ga–O"}, "saddle": {"its_unstable_mode_moves_most": "O", "moving_O's_metals": "Ga at 1.95 Å (5 O), In at 2.06 Å (5 O)", "atoms_within_3.5_Å_of_the_moving_O_xyz": "O 0.00 0.00 0.00; Ga 1.19 1.15 -1.04; In -1.13 -1.07 1.34; Ga 1.19 1.05 1.95; O 1.01 -0.79 2.32; O 0.23 0.61 -2.58; O 2.38 1.19 0.55; In -1.45 -0.51 -2.39; O 0.63 2.92 -0.76; O -2.43 1.31 -1.49; O -3.01 -0.16 1.15; In 2.46 -1.91 1.16; O -1.43 -3.13 0.57", "imaginary_wavenumber_cm⁻¹": 166}, "end": {"metals_about_the_emptied_site": "In2Ga"}, "end_over_the_start_eV": {"r²SCAN": -0.72, "HSE06": -0.75, "DD-PBE0": -0.76, "HISS": -0.85, "HSE06, relaxed": -0.7}, "barrier_eV": {"r²SCAN": 0.32, "HSE06": 0.36, "DD-PBE0": 0.36, "HISS": 0.38, "HSE06, relaxed": 0.34}, "barrier's_range_across_methods": {"eV": 0.06, "percent_of_their_mean": 16}, "zero-point_change_eV": -0.02, "rates": {"100 °C": {"prefactor_THz": 12.0, "log10_of_the_rate_per_second": {"r²SCAN": 8.7, "HSE06": 8.2, "DD-PBE0": 8.2, "HISS": 7.9, "HSE06, relaxed": 8.5}, "range_in_decades": 0.8}, "250 °C": {"prefactor_THz": 12.0, "log10_of_the_rate_per_second": {"r²SCAN": 9.9, "HSE06": 9.6, "DD-PBE0": 9.6, "HISS": 9.4, "HSE06, relaxed": 9.8}, "range_in_decades": 0.6}, "400 °C": {"prefactor_THz": 11.0, "log10_of_the_rate_per_second": {"r²SCAN": 10.6, "HSE06": 10.3, "DD-PBE0": 10.3, "HISS": 10.2, "HSE06, relaxed": 10.5}, "range_in_decades": 0.4}}}, {"hop": "the vacancy moves", "saddles_on_the_way": 5, "film's_change": {"furthest_move": "O by 1.69 Å", "move_over_0.5_Å": "2 O and 1 In", "bonds_broken": "5 In–O and 1 Ga–O", "bonds_made": "4 In–O"}, "saddle": {"its_unstable_mode_moves_most": "O", "moving_O's_metals": "Ga at 1.93 Å (5 O), In at 2.10 Å (5 O), In at 2.27 Å (5 O)", "atoms_within_3.5_Å_of_the_moving_O_xyz": "O 0.00 0.00 0.00; Ga 1.28 -1.03 -1.00; In 0.20 1.71 1.20; In -2.02 -0.65 -0.81; O -0.48 -1.41 -2.09; Ga -0.39 -1.30 2.46; O 2.70 -0.88 0.22; O -0.36 0.45 2.84; O -2.98 -0.10 0.95; O -2.17 1.20 -1.91; In -0.25 2.07 -2.63; O 1.42 -2.94 -0.90; O -1.70 2.74 1.07", "imaginary_wavenumber_cm⁻¹": 112}, "end": {"metals_about_the_emptied_site": "In2Ga2"}, "end_over_the_start_eV": {"r²SCAN": -0.09, "HSE06": -0.07, "DD-PBE0": -0.07, "HISS": -0.03, "HSE06, relaxed": -0.06}, "barrier_eV": {"r²SCAN": 0.38, "HSE06": 0.43, "DD-PBE0": 0.43, "HISS": 0.49, "HSE06, relaxed": 0.45}, "barrier's_range_across_methods": {"eV": 0.11, "percent_of_their_mean": 26}, "zero-point_change_eV": -0.02, "rates": {"100 °C": {"prefactor_THz": 24.0, "log10_of_the_rate_per_second": {"r²SCAN": 8.2, "HSE06": 7.6, "DD-PBE0": 7.6, "HISS": 6.7, "HSE06, relaxed": 7.3}, "range_in_decades": 1.5}, "250 °C": {"prefactor_THz": 22.0, "log10_of_the_rate_per_second": {"r²SCAN": 9.7, "HSE06": 9.2, "DD-PBE0": 9.2, "HISS": 8.6, "HSE06, relaxed": 9.0}, "range_in_decades": 1.1}, "400 °C": {"prefactor_THz": 22.0, "log10_of_the_rate_per_second": {"r²SCAN": 10.5, "HSE06": 10.1, "DD-PBE0": 10.1, "HISS": 9.7, "HSE06, relaxed": 10.0}, "range_in_decades": 0.8}}}]}, {"charge": "0", "start": {"vacant_O_site_in_the_perfect_film": {"its_metals_(and_how_many_O_each_has)": "Ga at 1.93 Å (6 O), In at 2.09 Å (6 O), In at 2.13 Å (6 O)", "Bader_charge_e": -1.28, "electron's_potential_energy_over_the_mean_at_O_eV": 0.29}, "trapped_electrons": {"of_the_highest_filled_level": "In with 5 O has 22% (and gains 0.66 e), In with 5 O has 11% (and gains 0.32 e)", "closest_of_those_metals": "In–In at 3.27 Å, against 3.59 in the perfect film"}}, "search": "15 relaxations at neighbouring places, 11 NEBs and 14 saddles", "ionising": "It can give electrons to the conduction band. In r²SCAN the lowest such way found has its top 0.06 eV over the start. That is only an upper bound, and has no rate, since the band lies well over its true edge at this k-point.", "hops": "None with a converged saddle and its electrons trapped all the way was found within about 3.5 eV, which doesn't show that there is none."}], "note_on_the_runs": "A run of rough relaxations has up to four, with the time of all and the steps of the longest.", "run_times": ["rough r²SCAN relaxations of a search, in our DFT code, 21 runs (179 atoms): 96 to 575 s each on 8 vCPUs (AMD EPYC).", "rough r²SCAN bands, with their saddles and descents, in our DFT code, 114 runs (179 atoms): 102 to 2,367 s each on 8 vCPUs (AMD EPYC, Intel Xeon).", "r²SCAN saddle search and single point, in our DFT code, 3 runs (179 atoms): 282 to 347 s each on 8 vCPUs (AMD EPYC, Intel Xeon).", "single points in HSE06, DD-PBE0, HISS, with the search for lower states, in our DFT code, 6 runs (179 atoms): 41 to 45 s each on one H100.", "HSE06 saddle search and single point, in our DFT code, 3 runs (179 atoms): 35 to 76 s each on one H100.", "r²SCAN relaxation and single point, in our DFT code, 4 runs (179 atoms): 207 to 414 s each on 8 vCPUs (AMD EPYC, Intel Xeon).", "HSE06 relaxation and single point, in our DFT code, 3 runs (179 atoms): 22 to 37 s each on one H100.", "the whole cell's rough r²SCAN force constants, by finite differences, in our DFT code, 8 runs (179 atoms): 187 to 239 s each on one H100.", "single points in r²SCAN, HSE06, DD-PBE0, HISS, with the search for lower states, in our DFT code, 5 runs (179 atoms): 40 to 42 s each on one H100."]}